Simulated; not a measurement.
{"series": "Adsorption of NH2 on β-Si₃N₄(0001)", "what_changes": "how the surface is ended", "about": "These values are gathered from the members' own records, and the series may have further members that aren't given here. A pair of members is compared in the methods that have both. The methods disagree on it if two put it in opposite orders, each by more than any stated margin, and it's otherwise too close to tell if one is within that margin. Signs are counted likewise. A percentage is null where the mean size is within the margin. Agreement between methods doesn't show that they're right.", "quantities": [{"quantity": "adsorption energy, in eV", "methods_and_checks": ["Plane-wave PAW DFT, with one adsorbate in a periodic slab's cell. A learned potential proposed the poses, r²SCAN+rVV10 relaxed the best, and the other functionals took its lowest structure, which they relaxed again on metals and left as it was elsewhere, so another form may be lower in them. Each value is for the lowest structure found in which the adsorbate stays whole, counted from the clean slab and the free adsorbate, and is negative for binding. A member that reacted in every start, or in effect in its lowest structure, is missing. Reactions weren't searched for and no barrier was calculated, so a member with no remark on a lower product may be only metastable too. Members can also differ in their cell, as each one's coverage shows, and unlike surfaces in their slab's thickness and in how fully they're ended."], "members": [{"member": "bare β-Si₃N₄(0001)", "note": "0.7 per nm²; N bonded to the surface's Si at 1.69 Å, hydrogen-bonded; counted from a metastable form of the clean slab; its class is unchecked against measurements", "r²SCAN+rVV10": -3.44, "rev-vdW-DF2": -3.41, "RPBE-D3": -3.2, "HSE06-D3": -3.39, "ωB97M-V": -3.32}, {"member": "β-Si₃N₄(0001) with 6.0 Cl and 6.0 NH per nm²", "note": "0.7 per nm²; no bond to the surface; the search also met a lower product of a reaction, at -0.88 eV in r²SCAN+rVV10; its class is unchecked against measurements", "r²SCAN+rVV10": -0.17, "rev-vdW-DF2": -0.15, "RPBE-D3": -0.12, "HSE06-D3": -0.12, "ωB97M-V": -0.15}, {"member": "β-Si₃N₄(0001) with 6.0 F and 6.0 NH per nm²", "note": "0.7 per nm²; hydrogen-bonded; its class is unchecked against measurements", "r²SCAN+rVV10": -0.37, "rev-vdW-DF2": -0.34, "RPBE-D3": -0.33, "HSE06-D3": -0.34, "ωB97M-V": -0.36}, {"member": "β-Si₃N₄(0001) with 6.0 Si–H and 6.0 NH per nm²", "note": "0.7 per nm²; hydrogen-bonded; the search also met a lower product of a reaction, at -0.94 eV in r²SCAN+rVV10; its class is unchecked against measurements", "r²SCAN+rVV10": -0.31, "rev-vdW-DF2": -0.34, "RPBE-D3": -0.33, "HSE06-D3": -0.31, "ωB97M-V": -0.31}, {"member": "β-Si₃N₄(0001) with 6.0 NH₂ and 6.0 NH per nm²", "note": "0.7 per nm²; hydrogen-bonded; its class is unchecked against measurements", "r²SCAN+rVV10": -0.32, "rev-vdW-DF2": -0.33, "RPBE-D3": -0.36, "HSE06-D3": -0.26, "ωB97M-V": -0.26}, {"member": "β-Si₃N₄(0001) with 6.0 OH and 6.0 NH per nm²", "note": "0.7 per nm²; hydrogen-bonded; counted from a metastable form of the clean slab; its class is unchecked against measurements", "r²SCAN+rVV10": -0.55, "rev-vdW-DF2": -0.56, "RPBE-D3": -0.51, "HSE06-D3": -0.53, "ωB97M-V": -0.5}], "agreement": {"margin": 0.05, "all methods": {"on_each_member's_sign": {"agree": 6, "disagree": 0}, "on_each_pair's_order": {"agree": 12, "disagree": 0, "too_close_to_tell": 3}}, "rev-vdW-DF2 against r²SCAN+rVV10": {"on_each_member's_sign": {"agree": 6, "disagree": 0}, "on_each_pair's_order": {"agree": 12, "disagree": 0, "too_close_to_tell": 3}, "mean_difference": 0.005, "mean_absolute_difference_as_percent_of_the_mean_size": 2.5, "mean_absolute_difference_in_changes_between_members_as_percent_of_their_mean_size": 2.6}, "RPBE-D3 against r²SCAN+rVV10": {"on_each_member's_sign": {"agree": 6, "disagree": 0}, "on_each_pair's_order": {"agree": 12, "disagree": 0, "too_close_to_tell": 3}, "mean_difference": 0.0517, "mean_absolute_difference_as_percent_of_the_mean_size": 8.3, "mean_absolute_difference_in_changes_between_members_as_percent_of_their_mean_size": 9.4}, "HSE06-D3 against r²SCAN+rVV10": {"on_each_member's_sign": {"agree": 6, "disagree": 0}, "on_each_pair's_order": {"agree": 12, "disagree": 0, "too_close_to_tell": 3}, "mean_difference": 0.035, "mean_absolute_difference_as_percent_of_the_mean_size": 4.1, "mean_absolute_difference_in_changes_between_members_as_percent_of_their_mean_size": 2.4}, "ωB97M-V against r²SCAN+rVV10": {"on_each_member's_sign": {"agree": 6, "disagree": 0}, "on_each_pair's_order": {"agree": 12, "disagree": 0, "too_close_to_tell": 3}, "mean_difference": 0.0433, "mean_absolute_difference_as_percent_of_the_mean_size": 5.0, "mean_absolute_difference_in_changes_between_members_as_percent_of_their_mean_size": 4.6}}}]}